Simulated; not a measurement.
{"reaction": "MoCl4 + HI → MoCl3I + HCl", "what": "Protolysis in the gas: the I of HI takes the place of Cl on Mo, and that leaves with its H.", "about": "One reaction of two uncharged molecules in the gas. The first is a precursor for atomic layer or chemical vapour deposition, a fragment of one or the product of its earlier exchanges, and the other a co-reactant, etchant, by-product or radical that it may meet. Such reactions run where doses overlap, and are only analogues of those on a surface. The reaction was listed by rule, so the same pair may react faster in another way, and its molecules may never have been made. Each is taken as a monomer, though some, such as BH3 and many of Al's, dimerise. Formulas show which atoms are joined, and no multiple bonds.", "method": {"program": "PySCF 2.15.1, in Gaussian basis sets with density fitting. Elements beyond Kr have scalar-relativistic core potentials, and lighter ones no relativity.", "search": "The learned potential OrbMol-v2 searched each molecule's shapes, conformers and spins. It sought the path from random guesses with the bonds half made, and by drawing the free molecules together, and followed each saddle down on both sides. Isomers of one complex are taken to interconvert freely.", "structures": "The lowest few forms of each molecule and the lowest path's saddles were relaxed in ωB97X-D3(BJ), in def2-TZVP with def2-SVP on C and H. So were that path's intermediates, and the reactants' complex and the deepest one where the potential binds them by over 34 kJ/mol, in one whole spin. That functional also gave the harmonic vibrations (by finite differences), the dipoles, the Mayer bond orders and the Hirshfeld charges, whose free atoms are spherical, spin-restricted Hartree–Fock ones.", "energies": "Single points on those structures in def2-TZVPD, with no counterpoise correction. ωB97M-V is the main method, and each molecule has the spin that is lowest in it. Open shells are unrestricted, and so is a singlet saddle, pair's complex or molecule with a partly filled d shell, where ωB97X-D3(BJ) finds that lower. Those states were tested for stability only in that functional, from which the others start. The d⁰ molecules of Cr, Ru and Os were tested too, unless a doubt says otherwise, but are taken as open shells only where all four functionals prefer that by 8 kJ/mol or more, since exact exchange favours it. Other singlet molecules are restricted and untested. r²SCAN has no exact exchange, and usually puts barriers too low. Spin–orbit coupling is left out, but for the levels of free O, OH and halogen atoms, which are from separate first-order PBE0 runs in our DFT code.", "CCSD(T)": "On restricted Hartree–Fock orbitals with a frozen core, in def2-TZVPP, plus MP2's change on going to def2-QZVPP. It isn't extrapolated to a complete basis. Transition metals' outer s and p shells, and the d shells of Ga to Br and In to I, are correlated in these valence bases with no counterpoise correction, which overbinds their saddles and complexes (by up to 26 kJ/mol, or 39%, in a few tests in MP2).", "thermal_terms": "Ideal gases at 1 bar, of rigid rotors with unscaled harmonic vibrations, each in one conformer. The entropy of modes under about 100 cm⁻¹ is damped by Grimme's formula. All the methods share these terms.", "rates": "Transition-state theory from the free reactants over each saddle, with Eckart's tunnelling. That is in series with their meeting, as hard spheres 5 Å across, and with the products' parting, by detailed balance with such a meeting (or for a single product, with its falling apart at kT/h). They're forward rates, in the limit of high pressure, with any complex in a steady state. An error of 10 kJ/mol changes one eightfold at 300 °C. The shared entropies' error can be tenfold too, and isn't in the spread."}, "known_errors": ["Against measurements on small molecules, ωB97M-V missed three of our five marks. Its reaction enthalpies are off by 7 kJ/mol on average (8%) in 27 cases with no transition metal, which passed, and by 20 (24%) in 14 with one, which missed. Its 16 rates of abstraction are off threefold on average, which passed. Its 12 other rates are off twentyfold, and their changes between like cases by 106%, which missed. The worst are its only two of transition metals: Ti(NMe2)4 with NH3 is ten million times too slow, for no known reason, and Fe(CO)4 with H2, which changes spin, 20,000 times too fast. Its 20 activation energies are off by 7 kJ/mol (42%), which missed. In that order CCSD(T), which lacks that Ti case, is off by 6%, 16%, elevenfold, eightfold and 21%. Four more cases have no calculated rate. Nearly all the rates are of silanes and germanes, and none is of Mo, W, Ru, Rh or Ir, nor of an exchange between centres, a silylation, an addition to an oxo or a transfer of O.", "In 47 random cases with a rate, most of them small, a separate search from other random starts gave one over ten times higher in 1 (2%), by 300,000 times, and over ten times lower in 2.", "DFT refines only the potential's lowest saddle for a stage, unless that fails. "], "molecules": {"MoCl4": {"spin": "triplet", "other_spins_over_it_kJ_mol": {"singlet, as one determinant that mixes spins (⟨S²⟩ is 1.00 in ωB97M-V), so the pure spin's gap can be twice this": {"ωB97M-V": 33.9, "PW6B95-D3(BJ)": 32.3, "PBE0-D3(BJ)": 35.2, "r²SCAN-D4": 42.2}}, "reacting_bonds": ["Mo–Cl 2.22 Å, order 1.12"], "charges_e": ["Mo +0.61"], "dipole_D": 0.01, "symmetry_number": 12}, "HI": {"spin": "singlet", "reacting_bonds": ["H–I 1.61 Å, order 0.99"], "dipole_D": 0.51, "symmetry_number": 1}, "MoCl3I": {"spin": "triplet", "other_spins_over_it_kJ_mol": {"singlet, as one determinant that mixes spins (⟨S²⟩ is 1.00 in ωB97M-V), so the pure spin's gap can be twice this": {"ωB97M-V": 33.8, "PW6B95-D3(BJ)": 31.6, "PBE0-D3(BJ)": 34.6, "r²SCAN-D4": 41.2}}, "reacting_bonds": ["Mo–I 2.54 Å, order 1.26"], "charges_e": ["Mo +0.54"], "dipole_D": 0.36, "symmetry_number": 3}, "HCl": {"spin": "singlet", "reacting_bonds": ["H–Cl 1.28 Å, order 0.99"], "dipole_D": 1.26, "symmetry_number": 1}}, "reaction_enthalpy_at_298_K_kJ_mol": {"ωB97M-V": -4.1, "PW6B95-D3(BJ)": -10.6, "PBE0-D3(BJ)": -10.6, "r²SCAN-D4": -6.8, "CCSD(T)": -15.3, "range": "11.2 kJ/mol, 118% of their mean size", "signs": "agree"}, "of_which_zero_point_kJ_mol": 2.3, "reaction_entropy_at_298_K_J_mol_K": 6.5, "ωB97M-V_reaction_free_energy_at_1_bar_kJ_mol": {"100 °C": -6.3, "200 °C": -6.7, "300 °C": -7.1, "400 °C": -7.4}, "paths": [{"whole_spin": "triplet", "tries": 216, "path": "The lowest found. A lower one may exist.", "stages": [{"saddle_between": "the reactants' complex and the products' complex, by descents in DFT", "imaginary_mode_cm-1": "161i", "enthalpy_over_the_free_reactants_at_298_K_kJ_mol": {"ωB97M-V": 56.2, "PW6B95-D3(BJ)": 50.9, "PBE0-D3(BJ)": 46.8, "r²SCAN-D4": 53.4, "CCSD(T)": 46.1, "range": "10.1 kJ/mol, 20% of their mean size", "signs": "agree"}, "of_which_zero_point_kJ_mol": 6.7, "entropy_at_298_K_J_mol_K": -134.8, "parting": ["Mo–Cl 2.51 Å, order 0.53", "H–I 2.44 Å, order 0.13"], "forming": ["Mo–I 2.70 Å, order 0.94", "H–Cl 1.32 Å, order 0.84"], "charge_on_the_first_reactants_atoms_e": 0.09, "spin_on_them": 1.88, "structure_Å": "Mo 0.00 0.00 0.00; Cl 2.21 0.44 -1.11; Cl -1.03 -1.35 1.43; Cl -0.26 -1.41 -1.81; Cl -1.33 1.67 -0.52; I 1.24 1.30 2.01; H 2.57 1.12 -0.03"}]}], "rates": {"°C": [100, 200, 300, 400], "log10_rate_constant_cm3_per_molecule_and_s": {"ωB97M-V": [-21.3, -19.4, -18.2, -17.3], "PW6B95-D3(BJ)": [-20.6, -18.8, -17.7, -16.9], "PBE0-D3(BJ)": [-20.0, -18.4, -17.3, -16.5], "r²SCAN-D4": [-20.9, -19.1, -17.9, -17.0], "CCSD(T)": [-19.9, -18.3, -17.3, -16.5], "range": [1.4, 1.1, 0.9, 0.8]}, "ωB97M-V_log10_chance_per_collision": [-11.7, -9.9, -8.7, -7.8], "ωB97M-V_limited_at_300_°C_by": "a saddle", "ωB97M-V_tunnelling_factor_at_the_highest_saddle": [1.0, 1.0, 1.0, 1.0]}, "run_times": ["search over shapes, conformers and spins, with the learned potential OrbMol-v2, 4 runs (2 to 5 atoms): 7 to 18 s each on 4 vCPUs (AMD EPYC, Intel Xeon).", "ωB97X-D3(BJ) relaxations and vibrations, and single points in four functionals, in PySCF, 2 runs (5 atoms): 1,090 to 3,199 s each on 16 vCPUs (AMD EPYC).", "ωB97X-D3(BJ) relaxations and vibrations, and single points in four functionals, in PySCF, 2 runs (2 atoms): 8 to 11 s each on 4 vCPUs (AMD EPYC).", "search for a reaction's path, with the learned potential OrbMol-v2, 2 runs (7 atoms): 140 to 239 s each on 16 vCPUs (AMD EPYC).", "ωB97X-D3(BJ) saddle search and vibrations, and single points in four functionals, in PySCF (7 atoms): 5,050 s on 8 vCPUs (AMD EPYC).", "CCSD(T) in a triple-zeta basis, and MP2 in that and a quadruple-zeta one, in PySCF (7 atoms): 7,452 s on 32 vCPUs (AMD EPYC).", "CCSD(T) in a triple-zeta basis, and MP2 in that and a quadruple-zeta one, in PySCF, 2 runs (5 atoms): 1,144 to 2,887 s each on 16 vCPUs (AMD EPYC, Intel Xeon).", "CCSD(T) in a triple-zeta basis, and MP2 in that and a quadruple-zeta one, in PySCF, 2 runs (2 atoms): 4 to 5 s each on 4 vCPUs (AMD EPYC)."]}